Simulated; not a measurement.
{"formula": "Sr(AsF6)(BF4)", "space_group": "Pnma", "property": "elastic stiffness", "method": {"name": "r²SCAN, from the stresses under small strains with the atoms relaxed, at 0 K", "program": "dft", "known_error": "In our tests of r²SCAN on semiconductors and insulators without moments, the bulk modulus was typically 6% from the measured one (167 crystals), and the shear modulus 4%, mostly too high (57)."}, "notes": ["The remaining notes are on the crystal's structure and ground state.", "The gap of a halide in r²SCAN is typically 25 to 35% too narrow, by our tests."], "caution": "Some of these results are doubtful; see the notes after them.", "structure": {"cell": {"a": 10.193, "b": 6.051, "c": 11.498}, "sites": [["Sr", "4c", 0.2354, 0.25, 0.1131], ["B", "4c", 0.3616, 0.25, 0.4288], ["As", "4c", 0.4819, 0.25, 0.8043], ["F", "4c", -0.0016, 0.25, 0.0688], ["F", "4c", 0.0781, 0.25, 0.8174], ["F", "4c", 0.3198, 0.25, 0.3129], ["F", "4c", 0.386, 0.25, 0.9293], ["F", "8d", 0.0799, 0.0454, 0.6326], ["F", "8d", 0.1193, 0.5463, 0.245], ["F", "8d", 0.1868, 0.5627, 0.9854]], "relaxed_in": "r²SCAN", "starting_structure": "a guess, made by putting other elements into another crystal's structure, and relaxing or resizing it with learned potentials"}, "values": {"bulk_modulus_GPa": null, "shear_modulus_GPa": null, "young_modulus_GPa": null, "poisson_ratio": null, "elastically_stable": null, "elastic_constants_GPa": null, "density_g_per_cm3": 3.4}, "ground_state": {"method": "r²SCAN", "program": "dft", "energy_above_hull_meV_per_atom": 0, "magnetic_order": "none"}, "notes_on_the_results": {"notes": ["A strain of about 1% moves atoms by up to 0.35 Å, too far for the stresses to be taken as linear in it, so there are no reliable elastic constants. The crystal is very soft along that motion, or unstable. Atoms of the site F3, counting that element's sites in the structure's order, move furthest, one of them roughly along [201], under the strain ε₂ = −1%, ε₅ = +1.5% (x along a and y in the plane of a and b).", "A linear fit to the stresses all the same gives, in GPa, C₁₁ = 48.8, C₁₂ = 25.1, C₁₃ = 12.6, C₂₂ = 49.2, C₂₃ = 21.4, C₃₃ = 51.3, C₄₄ = 16.2, C₅₅ = 11.9, C₆₆ = 22.2 (atoms relaxed under strains of about 1%, x along a and y in the plane of a and b). Hill's mean of those gives a bulk modulus of 29.5 GPa and a shear modulus of 15.5 GPa. These numbers may be far off, and don't count as results."]}, "run_times": {"this_property": ["r²SCAN relaxation in a fixed cell for the elastic constants, 6 runs (52 atoms, 45 k-points): from 50 s (8 steps) to 2.2 min (7 steps) on 16 vCPUs, summing to 9.6 min."]}}